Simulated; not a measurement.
{"formula": "Y4ZrPd15", "space_group": "P4/mmm", "property": "Bader charges", "method": {"name": "r²SCAN, with Bader's analysis of the density", "program": "our DFT code", "known_error": "In our tests on over 100 crystals, our DFT code's and VASP's mean charges of an element differed by 0.01 e in the median, and by about 0.3 e at most, in perchlorates, where our DFT code's match a calculation with all the electrons."}, "notes": ["Sites are numbered by element in the order of the structure's list, and are given only where an element's atoms differ by 0.05 e or more.", "A Bader charge is not an oxidation state: in a salt it's usually smaller, and in an alloy it also counts how the atoms share the space.", "Our own script averages the atoms' charges, and gives any maximum of the density on a bond between two like atoms of a non-metal or metalloid to those atoms.", "Electrons between the atoms, as in an electride, count as an atom's unless the density has a maximum there."], "values": {"mean_charges_e": {"Y": 1.73, "Zr": 1.82, "Pd": -0.58}, "charges_of_unlike_sites_e": {"Pd1": -0.53, "Pd2": -0.58, "Pd3": -0.6, "Pd4": -0.59, "Pd5": -0.59, "Pd6": -0.58}, "mean_basin_volumes_Å3": {"Y": 13.2, "Zr": 12.6, "Pd": 18.2}}, "structure": {"cell": {"a": 4.074, "c": 20.385}, "sites": [["Y", "2g", 0, 0, 0.1982], ["Y", "2g", 0, 0, 0.399], ["Zr", "1a", 0, 0, 0], ["Pd", "1c", 0.5, 0.5, 0], ["Pd", "2e", 0, 0.5, 0.5], ["Pd", "2h", 0.5, 0.5, 0.1961], ["Pd", "2h", 0.5, 0.5, 0.399], ["Pd", "4i", 0, 0.5, 0.0944], ["Pd", "4i", 0, 0.5, 0.2977]], "relaxed_in": "r²SCAN", "starting_structure": "a guess, made by putting other elements into another crystal's structure, and relaxing or resizing it with learned potentials"}, "ground_state": {"method": "r²SCAN", "program": "our DFT code", "energy_above_hull_meV_per_atom": 0, "magnetic_order": "none"}, "run_times": {"this_property": ["Our DFT code, r²SCAN single point with Bader charges (20 atoms, 676 k-points): 23 s on 16 vCPUs (AMD EPYC)."]}}